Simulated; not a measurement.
{"reaction": "MoF5 + CH3 → MoF4 + CH3F", "what": "Abstraction in the gas: CH3 takes F from Mo.", "about": "One reaction of two uncharged molecules in the gas. The first is a precursor for atomic layer or chemical vapour deposition, a fragment of one or the product of its earlier exchanges, and the other a co-reactant, etchant, by-product or radical that it may meet. Such reactions run where doses overlap, and are only analogues of those on a surface. The reaction was listed by rule, so the same pair may react faster in another way, and its molecules may never have been made. Each is taken as a monomer, though some, such as BH3 and many of Al's, dimerise. Formulas show which atoms are joined, and no multiple bonds.", "method": {"program": "PySCF 2.15.1, in Gaussian basis sets with density fitting. Elements beyond Kr have scalar-relativistic core potentials, and lighter ones no relativity.", "search": "The learned potential OrbMol-v2 searched each molecule's shapes, conformers and spins. It sought the path from random guesses with the bonds half made, and by drawing the free molecules together, and followed each saddle down on both sides. Isomers of one complex are taken to interconvert freely.", "structures": "The lowest few forms of each molecule and the lowest path's saddles were relaxed in ωB97X-D3(BJ), in def2-TZVP with def2-SVP on C and H. So were that path's intermediates, and the reactants' complex and the deepest one where the potential binds them by over 34 kJ/mol, in one whole spin. That functional also gave the harmonic vibrations (by finite differences), the dipoles, the Mayer bond orders and the Hirshfeld charges, whose free atoms are spherical, spin-restricted Hartree–Fock ones.", "energies": "Single points on those structures in def2-TZVPD, with no counterpoise correction. ωB97M-V is the main method, and each molecule has the spin that is lowest in it. Open shells are unrestricted, and so is a singlet saddle, pair's complex or molecule with a partly filled d shell, where ωB97X-D3(BJ) finds that lower. Those states were tested for stability only in that functional, from which the others start. The d⁰ molecules of Cr, Ru and Os were tested too, unless a doubt says otherwise, but are taken as open shells only where all four functionals prefer that by 8 kJ/mol or more, since exact exchange favours it. Other singlet molecules are restricted and untested. r²SCAN has no exact exchange, and usually puts barriers too low. Spin–orbit coupling is left out, but for the levels of free O, OH and halogen atoms, which are from separate first-order PBE0 runs in our DFT code.", "CCSD(T)": "On restricted Hartree–Fock orbitals with a frozen core, in def2-TZVPP, plus MP2's change on going to def2-QZVPP. It isn't extrapolated to a complete basis. Transition metals' outer s and p shells, and the d shells of Ga to Br and In to I, are correlated in these valence bases with no counterpoise correction, which overbinds their saddles and complexes (by up to 26 kJ/mol, or 39%, in a few tests in MP2).", "thermal_terms": "Ideal gases at 1 bar, of rigid rotors with unscaled harmonic vibrations, each in one conformer. The entropy of modes under about 100 cm⁻¹ is damped by Grimme's formula. All the methods share these terms.", "rates": "Transition-state theory from the free reactants over each saddle, with Eckart's tunnelling. That is in series with their meeting, as hard spheres 5 Å across, and with the products' parting, by detailed balance with such a meeting (or for a single product, with its falling apart at kT/h). They're forward rates, in the limit of high pressure, with any complex in a steady state. An error of 10 kJ/mol changes one eightfold at 300 °C. The shared entropies' error can be tenfold too, and isn't in the spread."}, "known_errors": ["Against measurements on small molecules, ωB97M-V missed three of our five marks. Its reaction enthalpies are off by 7 kJ/mol on average (8%) in 27 cases with no transition metal, which passed, and by 20 (24%) in 14 with one, which missed. Its 16 rates of abstraction are off threefold on average, which passed. Its 12 other rates are off twentyfold, and their changes between like cases by 106%, which missed. The worst are its only two of transition metals: Ti(NMe2)4 with NH3 is ten million times too slow, for no known reason, and Fe(CO)4 with H2, which changes spin, 20,000 times too fast. Its 20 activation energies are off by 7 kJ/mol (42%), which missed. In that order CCSD(T), which lacks that Ti case, is off by 6%, 16%, elevenfold, eightfold and 21%. Four more cases have no calculated rate. Nearly all the rates are of silanes and germanes, and none is of Mo, W, Ru, Rh or Ir, nor of an exchange between centres, a silylation, an addition to an oxo or a transfer of O.", "In 47 random cases with a rate, most of them small, a separate search from other random starts gave one over ten times higher in 1 (2%), by 300,000 times, and over ten times lower in 2.", "DFT refines only the potential's lowest saddle for a stage, unless that fails. "], "molecules": {"MoF5": {"spin": "doublet", "reacting_bonds": ["Mo–F 1.81 Å, order 0.96"], "charges_e": ["Mo +1.08"], "dipole_D": 0.73, "symmetry_number": 2}, "CH3": {"spin": "doublet", "dipole_D": 0.0, "symmetry_number": 6}, "MoF4": {"spin": "triplet", "other_spins_over_it_kJ_mol": {"singlet, as one determinant that mixes spins (⟨S²⟩ is 0.99 in ωB97M-V), so the pure spin's gap can be twice this": {"ωB97M-V": 38.1, "PW6B95-D3(BJ)": 38.0, "PBE0-D3(BJ)": 41.0, "r²SCAN-D4": 48.9}}, "charges_e": ["Mo +1.01"], "dipole_D": 0.02, "symmetry_number": 12}, "CH3F": {"spin": "singlet", "reacting_bonds": ["C–F 1.39 Å, order 0.86"], "charges_e": ["C -0.01"], "dipole_D": 1.96, "symmetry_number": 3}}, "reaction_enthalpy_at_298_K_kJ_mol": {"ωB97M-V": -84.2, "PW6B95-D3(BJ)": -82.8, "PBE0-D3(BJ)": -72.3, "r²SCAN-D4": -17.5, "CCSD(T)": -69.4, "range": "66.7 kJ/mol, 102% of their mean size", "signs": "agree"}, "of_which_zero_point_kJ_mol": 16.4, "reaction_entropy_at_298_K_J_mol_K": 7.9, "ωB97M-V_reaction_free_energy_at_1_bar_kJ_mol": {"100 °C": -86.8, "200 °C": -86.8, "300 °C": -86.5, "400 °C": -85.8}, "paths": [{"whole_spin": "triplet", "tries": 264, "path": "The lowest found. A lower one may exist.", "stages": [{"saddle_between": "the reactants' complex and the products' complex, by descents in DFT", "imaginary_mode_cm-1": "771i", "enthalpy_over_the_free_reactants_at_298_K_kJ_mol": {"ωB97M-V": 36.2, "PW6B95-D3(BJ)": 12.7, "PBE0-D3(BJ)": 18.3, "r²SCAN-D4": 10.1, "CCSD(T)": 60.2, "range": "50.1 kJ/mol, 182% of their mean size", "signs": "agree"}, "of_which_zero_point_kJ_mol": 9.4, "entropy_at_298_K_J_mol_K": -131.0, "parting": ["Mo–F 1.92 Å, order 0.69"], "forming": ["C–F 2.13 Å, order 0.15"], "other_bonds_between_the_two": ["Mo–C 3.57 Å, order 0.27"], "charge_on_the_first_reactants_atoms_e": -0.17, "spin_on_them": 1.37, "structure_Å": "Mo 0.00 0.00 0.00; F 0.67 -0.71 1.55; F -1.70 -0.75 0.49; F -0.74 1.66 -0.05; F 1.73 0.56 -0.47; F -0.04 -1.08 -1.48; C -3.49 0.39 0.66; H -3.67 0.04 1.68; H -3.97 -0.13 -0.17; H -3.09 1.39 0.51"}], "lowest_complexes_found": [{"what": "the products' complex", "enthalpy_over_the_free_reactants_at_298_K_kJ_mol": {"ωB97M-V": -142.3, "PW6B95-D3(BJ)": -134.8, "PBE0-D3(BJ)": -121.8, "r²SCAN-D4": -77.4, "range": "64.9 kJ/mol, 55% of their mean size", "signs": "agree"}, "entropy_at_298_K_J_mol_K": -126.4, "parting": ["Mo–F 2.28 Å, order 0.18"], "forming": ["C–F 1.42 Å, order 0.75"], "charge_on_the_first_reactants_atoms_e": -0.24, "spin_on_them": 1.99}, {"what": "the reactants' complex", "enthalpy_over_the_free_reactants_at_298_K_kJ_mol": {"ωB97M-V": -29.0, "PW6B95-D3(BJ)": -31.4, "PBE0-D3(BJ)": -29.0, "r²SCAN-D4": -31.1, "range": "2.4 kJ/mol, 8% of their mean size", "signs": "agree"}, "entropy_at_298_K_J_mol_K": -124.2, "parting": ["Mo–F 1.81 Å, order 0.95"], "forming": ["C–F 2.82 Å, order 0.00"], "other_bonds_between_the_two": ["Mo–C 2.69 Å, order 0.41"], "charge_on_the_first_reactants_atoms_e": -0.17, "spin_on_them": 1.19}]}], "rates": {"°C": [100, 200, 300, 400], "log10_rate_constant_cm3_per_molecule_and_s": {"ωB97M-V": [-18.2, -17.1, -16.3, -15.7], "PW6B95-D3(BJ)": [-14.9, -14.5, -14.2, -13.9], "PBE0-D3(BJ)": [-15.7, -15.1, -14.7, -14.3], "r²SCAN-D4": [-14.6, -14.2, -13.9, -13.7], "CCSD(T)": [-21.6, -19.7, -18.5, -17.6], "range": [7.0, 5.5, 4.6, 3.9]}, "ωB97M-V_log10_chance_per_collision": [-9.0, -7.9, -7.2, -6.6], "ωB97M-V_limited_at_300_°C_by": "a saddle", "ωB97M-V_tunnelling_factor_at_the_highest_saddle": [1.5, 1.3, 1.2, 1.1]}, "doubts": ["Some of these results are doubtful; see the notes after them."], "notes_on_the_results": {"doubts": ["CCSD(T) is unsure for the triplet saddle, whose T1 diagnostic is 0.045."]}, "run_times": ["search over shapes, conformers and spins, with the learned potential OrbMol-v2, 4 runs (4 to 6 atoms): 13 to 29 s each on 4 vCPUs (AMD EPYC).", "ωB97X-D3(BJ) relaxations and vibrations, and single points in four functionals, in PySCF, 2 runs (5 to 6 atoms): 743 to 1,001 s each on 16 vCPUs (AMD EPYC).", "ωB97X-D3(BJ) relaxations and vibrations, and single points in four functionals, in PySCF, 2 runs (4 to 5 atoms): 17 to 24 s each on 4 vCPUs (AMD EPYC).", "search for a reaction's path, with the learned potential OrbMol-v2, 2 runs (10 atoms): 207 to 396 s each on 16 vCPUs (AMD EPYC).", "ωB97X-D3(BJ) saddle search and vibrations, and single points in four functionals, in PySCF (10 atoms): 2,476 s on 8 vCPUs (AMD EPYC).", "ωB97X-D3(BJ) relaxation of a complex, its vibrations, and single points in four functionals, in PySCF, 2 runs (10 atoms): 724 to 1,028 s each on 8 vCPUs (AMD EPYC).", "CCSD(T) in a triple-zeta basis, and MP2 in that and a quadruple-zeta one, in PySCF (10 atoms): 5,874 s on 32 vCPUs (AMD EPYC).", "CCSD(T) in a triple-zeta basis, and MP2 in that and a quadruple-zeta one, in PySCF (6 atoms): 2,412 s on 16 vCPUs (AMD EPYC).", "CCSD(T) in a triple-zeta basis, and MP2 in that and a quadruple-zeta one, in PySCF, 2 runs (4 to 5 atoms): 11 to 18 s each on 4 vCPUs (AMD EPYC).", "CCSD(T) in a triple-zeta basis, and MP2 in that and a quadruple-zeta one, in PySCF (5 atoms): 1,399 s on 8 vCPUs (AMD EPYC)."]}